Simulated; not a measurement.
{"property": "how strain changes a point defect's energies", "host": "zinc-blende InP", "formula": "InP", "defect": "P on a site of In paired with Se on a site of P", "symbol": "P_In–Se_P", "method": "Plane-wave PAW DFT, in a supercell of 256 sites with one k-point away from Γ, Gaussian smearing of 0.01 eV and no symmetry, at 0 K and without vibrations, dispersion or spin–orbit coupling. Each charge starts from its own lowest site, structure and spin, which a search of many sites, rebonded shapes and random moves had found in r²SCAN and HSE06, without strain and with an older build. HSE06 relaxed the atoms to 0.005 eV/Å without strain, and to 0.01 at each strain of the series. DD-r²SCAN and r²SCAN each moved the atoms again, without strain. Each method has its own lattice and elastic constants, and its cutoff's middle is 390 eV in HSE06, 450 eV in DD-r²SCAN and 450 eV in r²SCAN. DD-r²SCAN is a dielectric-dependent global hybrid on r²SCAN, whose 10.3% of exact exchange is the inverse of r²SCAN's optical permittivity. Each relaxed cell was searched for lower electronic states, with an open shell's net spin held. A strained one starts from the unstrained structure and magnetic order, so another form may come lower under strain. Dipoles come from the stress less the perfect supercell's, averaged over the defect's own symmetry. Charged formation energies have Kumagai and Oba's correction, with r²SCAN's static permittivity and its slope in the strain. Their dipoles take the band edge's own slope, in place of the program's estimated offset.", "known_error": "Against measurements, and as a share of their mean size, HSE06 missed the volumes of 12 dopants in Si, Ge, GaAs and diamond by 20% on average, the pressure shifts of 16 levels in Si, Ge, GaAs and InP by 19%, and the traceless dipoles of 6 defects in Si and diamond by 26%, with every clear sign right. Most of those levels' shifts are largely the band's own. No other host was checked, and so no oxide or nitride.", "definitions": "Strain and stress are positive in tension. The conventional cell's a lies along x and its b in the plane of x and y, and tensors are listed as xx, yy, zz, yz, xz and xy. The elastic dipole is minus the formation energy's slope in the strain, with the atoms' chemical potentials fixed. The relaxation volume is that energy's slope in the pressure, where 1 Å³ is 6.24 meV/GPa. It's the crystal's change of volume at a fixed number of sites. An atom's listed neighbours are only its nearest, and may leave out bonds that are over about a tenth longer. A charged defect's values depend on where its electrons go, and have the Fermi level tied to the valence band's top unless they name the conduction band. Where a strain splits either edge, dipoles and slopes take its mean, while the series takes the highest valence state and the lowest conduction one. Under biaxial strain the crystal is a film on the named plane with a free face, and under uniaxial stress a bar along the named direction with free sides, both by linear elasticity. Slopes are for the printed orientation under each equivalent plane or direction. The series takes at each sign the one that lowers the energy most, as if the defect could turn. Each charge is oriented and turned by itself, so the difference of two charges' printed slopes needn't be a level's.", "notes": ["At the charge +2: In the search this pair lay above its separated parts at every Fermi level, so it isn't bound, and would last only while they can't move."], "host_crystal": {"space_group": "F-43m", "a_b_c_Å": {"HSE06": [5.902, 5.902, 5.902], "DD-r²SCAN": [5.892, 5.892, 5.892], "r²SCAN": [5.907, 5.907, 5.907]}, "volume_per_atom_Å3": {"HSE06": 25.7, "DD-r²SCAN": 25.57, "r²SCAN": 25.76}, "bulk_modulus_GPa": {"HSE06": 69, "DD-r²SCAN": 71, "r²SCAN": 68}, "elastic_constants_in_HSE06_GPa": {"C11": 100, "C12": 54, "C44": 47}, "band_gap_eV": {"HSE06": 1.36, "DD-r²SCAN": 1.53, "r²SCAN": 1.03}, "gap_under_pressure_meV_per_GPa": {"HSE06": 88.5, "DD-r²SCAN": 87.7, "r²SCAN": 85.5}, "dipole_to_add_per_unit_charge_for_the_conduction_band_in_HSE06_eV": [6.1, 6.1, 6.1, 0.0, 0.0, 0.0]}, "states": [{"charge": 2, "net_spin_μB": 1, "structure_in_HSE06": {"point_group_within_0.04_Å": "3m", "in_words": "One Se has 3 In at 2.68 Å and 1 P at 2.94 Å, and lies on a site of P, which in the perfect crystal has 4 neighbours at a mean 2.56 Å. One P has 3 P at 2.22 Å, and lies 0.32 Å from a site of In, which in the perfect crystal has 4 neighbours at a mean 2.56 Å. The largest moments, in μB, are 0.33 on P and 0.20 on Se.", "nearest_atoms_Å": ["Se -0.85 -0.85 -0.85", "P 0.85 0.85 0.85", "P 2.06 2.06 -0.57", "P 2.06 -0.57 2.06", "P -0.57 2.06 2.06", "In 0.69 -2.40 -2.40", "In -2.40 0.69 -2.40", "In -2.40 -2.40 0.69"]}, "Bader_charges_and_volumes_in_HSE06": "Se -0.77 e and 33.8 Å³; P +0.02 e and 20.9 Å³; the perfect host's In +0.99 e and 21.4 Å³; the perfect host's P -0.99 e and 30.0 Å³", "elastic_dipole_eV": {"HSE06": [0.0, 0.0, 0.0, 3.7, 3.7, 3.7], "DD-r²SCAN": [0.1, 0.1, 0.1, 3.8, 3.8, 3.8], "r²SCAN": [0.3, 0.3, 0.3, 3.7, 3.7, 3.7]}, "relaxation_volume_Å3": {"HSE06": 0.1, "DD-r²SCAN": 0.1, "r²SCAN": 0.7}, "relaxation_volume_with_the_Fermi_level_at_the_conduction_band_Å3": {"HSE06": 28.5, "DD-r²SCAN": 28.2, "r²SCAN": 28.1}, "slopes_of_the_formation_energy": {"meV_per_%_of_biaxial_strain": {"(0 0 1), (0 1 0), (1 0 0)": {"HSE06": 0, "DD-r²SCAN": -1, "r²SCAN": -3}}, "meV_per_%_of_strain_under_uniaxial_stress": {"[1 1 0], [0 1 1], [1 0 1]": {"HSE06": -38, "DD-r²SCAN": -38, "r²SCAN": -38}, "[1 -1 0], [1 0 -1], [0 1 -1]": {"HSE06": 37, "DD-r²SCAN": 38, "r²SCAN": 36}}}}, {"charge": 1, "net_spin_μB": 0, "structure_in_HSE06": {"point_group_within_0.04_Å": "3m", "in_words": "One Se has 3 In at 2.61 Å, and lies 0.37 Å from a site of P, which in the perfect crystal has 4 neighbours at a mean 2.56 Å. One P has 3 P at 2.25 to 2.26 Å, and lies 0.22 Å from a site of In, which in the perfect crystal has 4 neighbours at a mean 2.56 Å.", "nearest_atoms_Å": ["P 0.91 -0.91 -0.91", "Se -0.91 0.91 0.91", "P -0.41 -2.21 -2.21", "P 2.21 0.40 -2.21", "P 2.21 -2.21 0.40", "In -2.32 2.32 -0.78", "In 0.78 2.32 2.32", "In -2.32 -0.78 2.32"]}, "Bader_charges_and_volumes_in_HSE06": "Se -0.86 e and 34.0 Å³; P +0.08 e and 22.2 Å³", "elastic_dipole_eV": {"HSE06": [-0.2, -0.2, -0.2, 5.7, -5.7, -5.7], "DD-r²SCAN": [-0.1, -0.1, -0.1, 5.8, -5.8, -5.8], "r²SCAN": [0.0, 0.0, 0.0, 5.6, -5.6, -5.6]}, "relaxation_volume_Å3": {"HSE06": -0.4, "DD-r²SCAN": -0.2, "r²SCAN": 0.1}, "relaxation_volume_with_the_Fermi_level_at_the_conduction_band_Å3": {"HSE06": 13.8, "DD-r²SCAN": 13.8, "r²SCAN": 13.8}, "slopes_of_the_formation_energy": {"meV_per_%_of_biaxial_strain": {"(0 0 1), (0 1 0), (1 0 0)": {"HSE06": 2, "DD-r²SCAN": 1, "r²SCAN": 0}}, "meV_per_%_of_strain_under_uniaxial_stress": {"[1 1 0], [0 1 -1], [1 0 1]": {"HSE06": 59, "DD-r²SCAN": 59, "r²SCAN": 56}, "[1 -1 0], [1 0 -1], [0 1 1]": {"HSE06": -57, "DD-r²SCAN": -58, "r²SCAN": -57}}}}], "levels": [{"transition": "(+2/+1)", "above_the_valence_band_eV": {"HSE06": 0.18, "DD-r²SCAN": 0.24, "r²SCAN": 0.03}, "growth_of_its_distance_from_the_valence_band_meV_per_GPa": {"HSE06": -3, "DD-r²SCAN": -2, "r²SCAN": -4}, "growth_of_its_distance_from_the_conduction_band_meV_per_GPa": {"HSE06": 92, "DD-r²SCAN": 90, "r²SCAN": 89}}], "agreement_of_the_methods": "Each of the defect's volumes and slopes has 3 methods. Of the 8 that aren't close to zero, they agree on every sign, and their range is a median 3% of the largest size.", "series_in_HSE06": {"hydrostatic_pressure": {"volume_change_%": [-1.5, 0.0, 1.5], "pressure_GPa": [1.08, 0.0, -1.0], "band_gap_eV": [1.456, 1.364, 1.272], "charge_+2": {"change_in_formation_energy_meV": [0, 0, -3], "the_same_at_the_conduction_band_meV": [183, 0, -188], "mean_distance_from_Se_to_its_3_nearest_In_Å": [2.672, 2.682, 2.692], "mean_distance_from_P_to_its_3_nearest_P_Å": [2.209, 2.218, 2.226]}, "charge_+1": {"change_in_formation_energy_meV": [-4, 0, 1], "the_same_at_the_conduction_band_meV": [88, 0, -92], "mean_distance_from_Se_to_its_3_nearest_In_Å": [2.601, 2.612, 2.622], "mean_distance_from_P_to_its_3_nearest_P_Å": [2.245, 2.256, 2.266]}, "(+2/+1)_above_the_valence_band_eV": [0.174, 0.177, 0.182]}, "biaxial_strain_on_(0 0 1)_unless_another_is_named": {"strain_%": [-2.0, -1.0, 0.0, 1.0, 2.0], "stress_GPa": [-2.05, -0.99, 0.0, 0.94, 1.82], "volume_change_per_unit_strain": 0.93, "band_gap_eV": [1.398, 1.384, 1.364, 1.24, 1.119], "rise_of_the_valence_top_beyond_its_mean_slope_meV": [75, 36, 0, 66, 127], "what_spin–orbit_coupling_would_add_to_that_rise_meV": [-3, -2, 0, -21, -28], "charge_+2": {"change_in_formation_energy_meV": [130, 67, 0, 126, 232], "the_same_at_the_conduction_band_meV": [197, 106, 0, -123, -258], "mean_distance_from_Se_to_its_3_nearest_In_Å": [2.669, 2.675, 2.682, 2.689, 2.694], "mean_distance_from_P_to_its_3_nearest_P_Å": [2.207, 2.212, 2.218, 2.223, 2.227]}, "charge_+1": {"change_in_formation_energy_meV": [42, 27, 0, 61, 106], "the_same_at_the_conduction_band_meV": [76, 47, 0, -63, -139], "mean_distance_from_Se_to_its_3_nearest_In_Å": [2.6, 2.605, 2.612, 2.619, 2.627], "mean_distance_from_P_to_its_3_nearest_P_Å": [2.243, 2.249, 2.256, 2.262, 2.269]}, "(+2/+1)_above_the_valence_band_eV": [0.09, 0.138, 0.177, 0.113, 0.051]}, "uniaxial_stress_along_[1 1 0]_unless_another_is_named": {"strain_%": [-1.0, 0.0, 1.0], "stress_GPa": [-0.97, 0.0, 0.94], "volume_change_per_unit_strain": 0.46, "band_gap_eV": [1.339, 1.364, 1.302], "rise_of_the_valence_top_beyond_its_mean_slope_meV": [51, 0, 32], "what_spin–orbit_coupling_would_add_to_that_rise_meV": [-18, 0, -8], "charge_+2": {"direction": ["[1 -1 0]", null, "[1 1 0]"], "change_in_formation_energy_meV": [64, 0, 23], "the_same_at_the_conduction_band_meV": [13, 0, -102], "mean_distance_from_Se_to_its_3_nearest_In_Å": [2.677, 2.682, 2.682], "mean_distance_from_P_to_its_3_nearest_P_Å": [2.213, 2.218, 2.218]}, "charge_+1": {"direction": ["[1 1 0]", null, "[1 -1 0]"], "change_in_formation_energy_meV": [-9, 0, -30], "the_same_at_the_conduction_band_meV": [-34, 0, -92], "mean_distance_from_Se_to_its_3_nearest_In_Å": [2.607, 2.612, 2.614], "mean_distance_from_P_to_its_3_nearest_P_Å": [2.25, 2.256, 2.257]}, "(+2/+1)_above_the_valence_band_eV": [0.105, 0.177, 0.125]}}, "run_times": ["HSE06 relaxation and search for lower states of the perfect supercell, in the DFT code (256 atoms): 72 s on one H200.", "HSE06 relaxation and search for lower states, in the DFT code, 2 runs (256 atoms): 83 to 87 s each on one H100.", "HSE06 relaxations and searches for lower states under strain of the perfect supercell, in the DFT code, 4 runs (256 atoms): 112 to 225 s each on one H200.", "HSE06 relaxations and searches for lower states under strain, in the DFT code, 2 runs (256 atoms): 565 to 590 s each on one H100.", "DD-r²SCAN relaxation and search for lower states of the perfect supercell, in the DFT code (256 atoms): 83 s on one H200.", "DD-r²SCAN relaxation and search for lower states, in the DFT code, 2 runs (256 atoms): 107 to 116 s each on one H100.", "r²SCAN relaxation and search for lower states of the perfect supercell, in the DFT code (256 atoms): 167 s on 32 vCPUs (AMD EPYC).", "r²SCAN relaxation and search for lower states, in the DFT code, 2 runs (256 atoms): 372 to 706 s each on 32 vCPUs (AMD EPYC 9755)."]}